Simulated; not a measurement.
{"formula": "La3Ni2Al2", "space_group": "Pbcm", "property": "Bader charges", "method": {"name": "r²SCAN, with Bader's analysis of the density", "program": "our DFT code", "known_error": "In our tests on over 100 crystals, our DFT code's and VASP's mean charges of an element differed by 0.01 e in the median, and by about 0.3 e at most, in perchlorates, where our DFT code's match a calculation with all the electrons."}, "notes": ["Sites are numbered by element in the order of the structure's list, and are given only where an element's atoms differ by 0.05 e or more.", "A Bader charge is not an oxidation state: in a salt it's usually smaller, and in an alloy it also counts how the atoms share the space.", "Our own script averages the atoms' charges, and gives any maximum of the density on a bond between two like atoms of a non-metal or metalloid to those atoms.", "Electrons between the atoms, as in an electride, count as an atom's unless the density has a maximum there."], "structure": {"cell": {"a": 5.799, "b": 8.469, "c": 13.144}, "sites": [["La", "4d", 0.1885, 0.2487, 0.25], ["La", "8e", 0.3332, 0.5969, 0.5939], ["Ni", "8e", 0.1034, 0.5345, 0.0868], ["Al", "4c", 0.1397, 0.25, 0], ["Al", "4d", 0.3, 0.6016, 0.25]], "relaxed_in": "r²SCAN", "starting_structure": "a guess, made by putting other elements into another crystal's structure, and relaxing or resizing it with learned potentials"}, "values": {"mean_charges_e": {"La": 1.08, "Ni": -1.53, "Al": -0.1}, "charges_of_unlike_sites_e": {"Al1": 0.11, "Al2": -0.31}, "mean_basin_volumes_Å3": {"La": 25.0, "Ni": 22.2, "Al": 21.0}}, "ground_state": {"method": "r²SCAN", "program": "our DFT code", "energy_above_hull_meV_per_atom": 40, "magnetic_order": "none"}, "run_times": {"this_property": ["Our DFT code, r²SCAN single point with Bader charges (28 atoms, 140 k-points): 55 s on 16 vCPUs (Intel Xeon)."]}}